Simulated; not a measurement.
{"property": "segregation of a dopant, solute or vacancy to a planar fault", "host": "SiC", "host_structure": "6H", "fault": "single Shockley stacking fault (4,2) on (0 0 0 1)", "guest": "Al on a site of Si, at a charge of −1", "series": ["Guests on sites of Si at the single Shockley stacking fault (4,2) on (0 0 0 1) in 6H-SiC"], "definition": "A segregation energy is that of the cell with the guest at a site, less that with it at the reference, 14.2 Å from the fault's middle. A negative one means that the fault binds the guest. The fault's numbers are Zhdanov's, counted towards the Si face. The cell has a uniform background of opposite charge, and no free carriers. The record is for this charge alone, which needn't be the stable one. The fault is polar: in r²SCAN an electron's potential energy steps by +0 eV across it, as the height rises towards the cation face. So a negative guest lies 0.000 eV higher anywhere above the fault, until free carriers screen the step. Its energies are shifted to count from the crystal on the other side, with the repeated cell's own field taken out. Every method takes r²SCAN's step, so they agree more than they otherwise would. The perfect crystal has three unlike sites, of which two were tried far from the fault, and the reference is the lower, which is hexagonal. Far from the fault the cubic one lies 0.033 eV higher in r²SCAN, and that much of such a site's energy isn't the fault's doing.", "method": "r²SCAN, with plane waves and PAW, in a fixed periodic cell of 288 sites, in which the faults lie 30 Å apart and the guest 10.7 Å from its images. The learned potential PET-MAD, which knows no charge, relaxed 24 starts, with the guest or its neighbours pushed off each site. r²SCAN relaxed every atom, from each ideal site, shaken and without symmetry. The plane waves faded out smoothly about a cutoff of 390 eV, with Gaussian smearing of 0.01 eV, and energies are taken to zero width. The k-mesh was 2×2×1, shifted off Γ. The DFT code's search for lower electronic states ran on each final structure, and included magnetic ones. HSE06 and PBEsol repeated the main sites as single points on r²SCAN's structures, at 390 and 390 eV. The structures were scaled by 1.000 for PBEsol, which brings the pure host to that functional's own volume. There is no spin–orbit coupling, and no vibration or temperature. Neighbours are listed out to 2.30 Å, or to 1.22 times the nearest one's distance if that is more.", "known_errors": "No segregation energy has been checked against a measurement. Wider or longer cells moved ten guests' energies by 0.003 eV (3%) on average, and at most by 0.019. A search with about three times the starts, and harder shakes, changed one of 32 cases drawn at random by over 0.01 eV: an interstitial H, by 0.08. None of those guests had a lone pair.", "segregation_energy_on_the_site_nearest_the_fault's_middle_eV": {"r2SCAN": 0.004, "HSE06": 0.004, "PBEsol": 0.006}, "agreement": "Every method is within 0.01 of zero.", "lowest_site_near_the_fault": {"height_ang": 1.57, "segregation_energy_eV": {"r2SCAN": -0.043, "HSE06": -0.045, "PBEsol": -0.042}}, "sites": [{"height_ang": -0.95, "segregation_energy_eV": {"r2SCAN": 0.004, "HSE06": 0.004, "PBEsol": 0.006}, "r2SCAN": {"without_the_guest": {"stacking": "cubic", "neighbours_ang": "4 C at 1.886", "bader_charge_e": 2.89}, "neighbours_ang": "3 C at 1.972, 1 C at 1.981", "move_off_the_site_ang": 0.0, "bader_charge_e": 2.4, "gap_on_a_mesh_that_misses_the_band_edges_eV": 2.33}}, {"height_ang": 1.57, "segregation_energy_eV": {"r2SCAN": -0.043, "HSE06": -0.045, "PBEsol": -0.042}, "r2SCAN": {"without_the_guest": {"stacking": "hexagonal", "neighbours_ang": "3 C at 1.886, 1 C at 1.894", "bader_charge_e": 2.89}, "neighbours_ang": "3 C at 1.974, 1 C at 1.982", "move_off_the_site_ang": 0.0, "bader_charge_e": 2.4, "gap_on_a_mesh_that_misses_the_band_edges_eV": 2.31}}, {"height_ang": -3.47, "segregation_energy_eV": {"r2SCAN": 0.051}, "r2SCAN": {"without_the_guest": {"stacking": "cubic", "neighbours_ang": "4 C at 1.886", "bader_charge_e": 2.89}, "neighbours_ang": "3 C at 1.972, 1 C at 1.980", "move_off_the_site_ang": 0.0, "bader_charge_e": 2.4, "gap_on_a_mesh_that_misses_the_band_edges_eV": 2.29}}, {"height_ang": 4.09, "segregation_energy_eV": {"r2SCAN": -0.017}, "r2SCAN": {"without_the_guest": {"stacking": "cubic", "neighbours_ang": "4 C at 1.885", "bader_charge_e": 2.9}, "neighbours_ang": "3 C at 1.974, 1 C at 1.984", "move_off_the_site_ang": 0.01, "bader_charge_e": 2.41, "gap_on_a_mesh_that_misses_the_band_edges_eV": 2.25}}, {"height_ang": -13.54, "segregation_energy_eV": {"r2SCAN": 0.033}, "r2SCAN": {"without_the_guest": {"stacking": "cubic", "neighbours_ang": "4 C at 1.885", "bader_charge_e": 2.9}, "neighbours_ang": "3 C at 1.974, 1 C at 1.984", "move_off_the_site_ang": 0.01, "bader_charge_e": 2.41, "gap_on_a_mesh_that_misses_the_band_edges_eV": 2.08}}, {"height_ang": 14.16, "role": "the reference", "stands_at_eV": 0.0, "r2SCAN": {"without_the_guest": {"stacking": "hexagonal", "neighbours_ang": "3 C at 1.886, 1 C at 1.894", "bader_charge_e": 2.88}, "neighbours_ang": "3 C at 1.974, 1 C at 1.982", "move_off_the_site_ang": 0.0, "bader_charge_e": 2.4, "gap_on_a_mesh_that_misses_the_band_edges_eV": 2.07}}], "clean_fault_r2SCAN": {"energy_mJ_per_m2": 2.3, "expansion_along_the_normal_ang": 0.0, "volume_for_each_site_ang3": 10.33}, "perfect_crystal_r2SCAN": {"space_group": "P6_3mc (186)", "unstrained_cell_to_which_the_indices_refer": {"a_ang": 3.079, "b_ang": 3.079, "c_ang": 15.107, "alpha": 90.0, "beta": 90.0, "gamma": 120.0}, "bulk_modulus_at_fixed_shape_and_sites_GPa": 227, "unstrained_gap_eV": 2.4}, "structures_r2SCAN": {"about": "The atoms are those nearest the guest, in Å from it, with z along the fault's normal.", "cell_ang": [[9.236, -5.332, 0.0], [0.0, 10.664, 0.0], [-1.539, -0.889, 30.214]], "at_a_height_of_-0.95_ang": ["Al 0.000 0.000 0.000", "C -1.610 -0.930 -0.656", "C 1.610 -0.930 -0.656", "C 0.000 1.860 -0.656", "C 0.000 0.000 1.981", "Si 3.077 -0.015 -0.011", "Si -1.550 -0.895 -2.503", "Si 1.550 -0.895 -2.503", "Si 0.000 1.790 -2.503", "Si -3.077 -0.015 -0.011", "Si 1.526 2.673 -0.011", "Si -1.551 -2.658 -0.011", "Si 1.551 -2.658 -0.011", "Si -1.526 2.672 -0.011", "Si 1.529 0.883 2.526", "Si 0.000 -1.765 2.525", "Si -1.529 0.883 2.525"], "at_the_reference": ["Al 0.000 0.000 0.000", "C -1.610 -0.930 -0.662", "C 1.610 -0.930 -0.662", "C 0.000 1.860 -0.662", "C 0.000 0.000 1.982", "Si 1.525 2.673 -0.013", "Si 3.078 -0.016 -0.013", "Si -1.528 -0.882 2.522", "Si -1.553 -2.658 -0.013", "Si 1.529 -0.882 2.522", "Si 1.553 -2.657 -0.013", "Si -3.078 -0.016 -0.013", "Si 0.000 1.765 2.522", "Si -1.525 2.673 -0.013", "Si -1.550 -0.895 -2.509", "Si 1.550 -0.895 -2.509", "Si 0.000 1.790 -2.509"]}, "run_times": ["r²SCAN relaxation of the perfect crystal, in the DFT code (12 atoms): 18 s on 8 vCPUs (AMD EPYC).", "r²SCAN relaxation of a fault, with single points of it and of the perfect crystal, in the DFT code, 2 runs (24 to 36 atoms): 71 to 81 s each on 16 vCPUs (AMD EPYC, Intel Xeon 6975P-C).", "a search of a guest's sites and forms on the learned potential PET-MAD (288 atoms): 185 s on 16 vCPUs (AMD EPYC).", "r²SCAN runs of the wide cell without a guest, in the DFT code, 2 runs (288 atoms): 20 to 174 s each on 16 vCPUs (AMD EPYC 9755).", "r²SCAN relaxation and single point of a guest at one site, in the DFT code, 6 runs (288 atoms): 226 to 277 s each on 16 vCPUs (AMD EPYC, Intel Xeon).", "HSE06 single points on r²SCAN's structures, in the DFT code (288 atoms): 1,477 s on 32 vCPUs (AMD EPYC 9755).", "PBEsol search for the perfect crystal's volume, in the DFT code (12 atoms): 4 s on 8 vCPUs (AMD EPYC).", "PBEsol single points on r²SCAN's structures, in the DFT code, 3 runs (288 atoms): 92 to 117 s each on 16 vCPUs (Intel Xeon, Intel Xeon 6975P-C)."]}